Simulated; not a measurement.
{"formula": "Ba3Be2O5", "space_group": "P2_1/c", "property": "Bader charges", "method": {"name": "r²SCAN, with Bader's analysis of the density", "program": "our DFT code", "known_error": "In our tests on over 100 crystals, our DFT code's and VASP's mean charges of an element differed by 0.01 e in the median, and by about 0.3 e at most, in perchlorates, where our DFT code's match a calculation with all the electrons."}, "notes": ["Sites are numbered by element in the order of the structure's list, and are given only where an element's atoms differ by 0.05 e or more.", "A Bader charge is not an oxidation state: in a salt it's usually smaller, and in an alloy it also counts how the atoms share the space.", "Our own script averages the atoms' charges, and gives any maximum of the density on a bond between two like atoms of a non-metal or metalloid to those atoms.", "The remaining notes are on the crystal's structure and ground state.", "The gap in r²SCAN is typically 20 to 30% too narrow, by our tests."], "structure": {"cell": {"a": 3.981, "b": 10.152, "c": 8.36, "beta": 101.15}, "sites": [["Ba", "2a", 0, 0, 0], ["Ba", "4e", 0.4845, 0.1806, 0.6354], ["Be", "4e", 0.1481, 0.6016, 0.1356], ["O", "2c", 0, 0, 0.5], ["O", "4e", 0.0756, 0.7488, 0.0921], ["O", "4e", 0.4064, 0.5561, 0.2876]], "relaxed_in": "r²SCAN", "starting_structure": "a guess, made by putting other elements into another crystal's structure, and relaxing or resizing it with learned potentials"}, "values": {"mean_charges_e": {"Ba": 1.55, "Be": 1.73, "O": -1.62}, "charges_of_unlike_sites_e": {"O1": -1.69, "O2": -1.6, "O3": -1.6}, "mean_basin_volumes_Å3": {"Ba": 24.7, "Be": 1.6, "O": 17.7}}, "ground_state": {"method": "r²SCAN", "program": "our DFT code", "energy_above_hull_meV_per_atom": 10, "magnetic_order": "none"}, "run_times": {"this_property": ["Our DFT code, r²SCAN single point with Bader charges (20 atoms, 120 k-points): 12 s on 16 vCPUs (AMD EPYC)."]}}